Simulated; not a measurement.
{"series": "Reactions of HfF4 in the gas: abstraction at Hf–F", "what_changes": "the other molecule", "about": "These values are gathered from the members' own records, and the series may have further members that aren't given here. A pair of members is compared in the methods that have both. The methods disagree on it if two put it in opposite orders, each by more than any stated margin, and it's otherwise too close to tell if one is within that margin. Signs are counted likewise. A percentage is null where the mean size is within the margin. Agreement between methods doesn't show that they're right.", "quantities": [{"quantity": "the reaction's enthalpy at 298 K, in kJ/mol", "methods_and_checks": ["Single points in def2-TZVPD in PySCF, on ωB97X-D3(BJ) structures (or in a few cases ωB97X-V's) that the learned potential OrbMol-v2 proposed, with harmonic thermal terms. Each is one reaction of free molecules in the gas, which was listed by rule, and the pair may react faster in another way. Against measurements on small molecules, ωB97M-V missed three of our five marks. Its reaction enthalpies are off by 7 kJ/mol on average (8%) in 27 cases with no transition metal, which passed, and by 20 (24%) in 14 with one, which missed. Its 16 rates of abstraction are off threefold on average, which passed. Its 12 other rates are off twentyfold, and their changes between like cases by 106%, which missed. The worst are its only two of transition metals: Ti(NMe2)4 with NH3 is ten million times too slow, for no known reason, and Fe(CO)4 with H2, which changes spin, 20,000 times too fast. Its 20 activation energies are off by 7 kJ/mol (42%), which missed. In that order CCSD(T), which lacks that Ti case, is off by 6%, 16%, elevenfold, eightfold and 21%. Four more cases have no calculated rate. Nearly all the rates are of silanes and germanes, and none is of Mo, W, Ru, Rh or Ir, nor of an exchange between centres, a silylation, an addition to an oxo or a transfer of O."], "members": [{"member": "HfF4 + CH3 → HfF3 + CH3F", "note": "Its own record has doubts.", "ωB97M-V": 195.5, "PW6B95-D3(BJ)": 187.9, "PBE0-D3(BJ)": 189.7, "r²SCAN-D4": 211.0}, {"member": "HfF4 + GeH3 → HfF3 + GeH3F", "note": "Its own record has doubts.", "ωB97M-V": 131.9, "PW6B95-D3(BJ)": 126.0, "PBE0-D3(BJ)": 128.5, "r²SCAN-D4": 134.9}, {"member": "HfF4 + H → HfF3 + HF", "note": "Its own record has doubts.", "ωB97M-V": 98.4, "PW6B95-D3(BJ)": 94.7, "PBE0-D3(BJ)": 93.9, "r²SCAN-D4": 100.9}, {"member": "HfF4 + SiCl3 → HfF3 + SiCl3F", "note": "Its own record has doubts.", "ωB97M-V": 12.0, "PW6B95-D3(BJ)": 22.0, "PBE0-D3(BJ)": 25.2, "r²SCAN-D4": 27.7}, {"member": "HfF4 + SiH3 → HfF3 + SiH3F", "note": "Its own record has doubts.", "ωB97M-V": 29.8, "PW6B95-D3(BJ)": 31.9, "PBE0-D3(BJ)": 39.2, "r²SCAN-D4": 44.8}], "agreement": {"margin": 4.0, "all methods": {"on_each_member's_sign": {"agree": 5, "disagree": 0}, "on_each_pair's_order": {"agree": 10, "disagree": 0}}, "PW6B95-D3(BJ) against ωB97M-V": {"on_each_member's_sign": {"agree": 5, "disagree": 0}, "on_each_pair's_order": {"agree": 10, "disagree": 0}, "mean_difference": -1.02, "mean_absolute_difference_as_percent_of_the_mean_size": 6.3, "mean_absolute_difference_in_changes_between_members_as_percent_of_their_mean_size": 9.2}, "PBE0-D3(BJ) against ωB97M-V": {"on_each_member's_sign": {"agree": 5, "disagree": 0}, "on_each_pair's_order": {"agree": 10, "disagree": 0}, "mean_difference": 1.78, "mean_absolute_difference_as_percent_of_the_mean_size": 7.8, "mean_absolute_difference_in_changes_between_members_as_percent_of_their_mean_size": 11.1}, "r²SCAN-D4 against ωB97M-V": {"on_each_member's_sign": {"agree": 5, "disagree": 0}, "on_each_pair's_order": {"agree": 10, "disagree": 0}, "mean_difference": 10.3, "mean_absolute_difference_as_percent_of_the_mean_size": 11.1, "mean_absolute_difference_in_changes_between_members_as_percent_of_their_mean_size": 8.3}}}, {"quantity": "the enthalpy of the fastest path's highest saddle over the free reactants at 298 K, in kJ/mol", "methods_and_checks": ["Single points in def2-TZVPD in PySCF, on ωB97X-D3(BJ) structures (or in a few cases ωB97X-V's) that the learned potential OrbMol-v2 proposed, with harmonic thermal terms. Each is one reaction of free molecules in the gas, which was listed by rule, and the pair may react faster in another way. Against measurements on small molecules, ωB97M-V missed three of our five marks. Its reaction enthalpies are off by 7 kJ/mol on average (8%) in 27 cases with no transition metal, which passed, and by 20 (24%) in 14 with one, which missed. Its 16 rates of abstraction are off threefold on average, which passed. Its 12 other rates are off twentyfold, and their changes between like cases by 106%, which missed. The worst are its only two of transition metals: Ti(NMe2)4 with NH3 is ten million times too slow, for no known reason, and Fe(CO)4 with H2, which changes spin, 20,000 times too fast. Its 20 activation energies are off by 7 kJ/mol (42%), which missed. In that order CCSD(T), which lacks that Ti case, is off by 6%, 16%, elevenfold, eightfold and 21%. Four more cases have no calculated rate. Nearly all the rates are of silanes and germanes, and none is of Mo, W, Ru, Rh or Ir, nor of an exchange between centres, a silylation, an addition to an oxo or a transfer of O."], "members": [{"member": "HfF4 + CH3 → HfF3 + CH3F", "note": "Its own record has doubts.", "ωB97M-V": 212.6, "PW6B95-D3(BJ)": 191.5, "PBE0-D3(BJ)": 195.9, "r²SCAN-D4": 190.5}, {"member": "HfF4 + GeH3 → HfF3 + GeH3F", "note": "Its own record has doubts.", "ωB97M-V": 90.6, "PW6B95-D3(BJ)": 82.4, "PBE0-D3(BJ)": 84.7, "r²SCAN-D4": 84.8}, {"member": "HfF4 + H → HfF3 + HF", "note": "Its own record has doubts.", "ωB97M-V": 95.3, "PW6B95-D3(BJ)": 92.3, "PBE0-D3(BJ)": 85.6, "r²SCAN-D4": 75.8}, {"member": "HfF4 + SiCl3 → HfF3 + SiCl3F", "note": "Its own record has doubts.", "ωB97M-V": 9.1, "PW6B95-D3(BJ)": 10.7, "PBE0-D3(BJ)": 22.5, "r²SCAN-D4": 15.2}, {"member": "HfF4 + SiH3 → HfF3 + SiH3F", "note": "Its own record has doubts.", "ωB97M-V": 38.4, "PW6B95-D3(BJ)": 31.5, "PBE0-D3(BJ)": 33.6, "r²SCAN-D4": 31.6}], "agreement": {"margin": 4.0, "all methods": {"on_each_member's_sign": {"agree": 5, "disagree": 0}, "on_each_pair's_order": {"agree": 9, "disagree": 1}}, "PW6B95-D3(BJ) against ωB97M-V": {"on_each_member's_sign": {"agree": 5, "disagree": 0}, "on_each_pair's_order": {"agree": 10, "disagree": 0}, "mean_difference": -7.52, "mean_absolute_difference_as_percent_of_the_mean_size": 9.1, "mean_absolute_difference_in_changes_between_members_as_percent_of_their_mean_size": 10.9}, "PBE0-D3(BJ) against ωB97M-V": {"on_each_member's_sign": {"agree": 5, "disagree": 0}, "on_each_pair's_order": {"agree": 9, "disagree": 0, "too_close_to_tell": 1}, "mean_difference": -4.74, "mean_absolute_difference_as_percent_of_the_mean_size": 11.3, "mean_absolute_difference_in_changes_between_members_as_percent_of_their_mean_size": 14.0}, "r²SCAN-D4 against ωB97M-V": {"on_each_member's_sign": {"agree": 5, "disagree": 0}, "on_each_pair's_order": {"agree": 9, "disagree": 1}, "mean_difference": -9.62, "mean_absolute_difference_as_percent_of_the_mean_size": 13.5, "mean_absolute_difference_in_changes_between_members_as_percent_of_their_mean_size": 15.1}}}]}